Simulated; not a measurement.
{"series": "Wet etching by water, helped by H₂PO₄⁻, with 3 further water molecules: Si–NHSiH₃, with NH₂ or OH on the centre", "what_changes": "the number of OH groups on the centre", "about": "These values are gathered from the members' own records, and the series may have further members that aren't given here. A pair of members is compared in the methods that have both. The methods disagree on it if two put it in opposite orders, each by more than any stated margin, and it's otherwise too close to tell if one is within that margin. Signs are counted likewise. A percentage is null where the mean size is within the margin. Agreement between methods doesn't show that they're right.", "quantities": [{"quantity": "the free-energy barrier at 25 °C, in kJ/mol, as the largest rise from the separate reactants, their complex or an intermediate", "methods_and_checks": ["Each cluster is a free molecule, whose name gives the bond that breaks after a dash, or as atoms 1 and 2 of its SMILES, and one step's rate isn't a film's etch rate. The functionals' values are def2-TZVPD single points by PySCF 2.15.1, in SMD water unless another continuum is named, on B3LYP-D4's structures, which a learned potential proposed, and with B3LYP-D4's vibrations. Any CCSD(T) is Psi4 1.11's DLPNO, with MP2's correction to the basis limit and ωB97M-V's solvation. The separate reactants are the cluster alone, and the etchant with its waters, each at 1 mol/L but for water, which is pure. Every method's barrier is along the path whose top is the lowest found by ωB97M-V, though it may start from a minimum beside that path, and every method's highest free energy is on that same path, which needn't be the lowest by the other methods. These calculations missed their check against measurements. ωB97M-V's barriers are 13 kJ/mol (17%) off on average for molecules in water, and order 49 of 53 clearly different pairs rightly, but its differences are about as far off as the measured ones are large. Against films' etch rates it's 27 kJ/mol (30%) off for Si, Ge and their compounds, and 44 (54%) too low for metals' oxides. It orders only 24 of 35 clear pairs of films rightly, and wrongly makes nitride faster than silica in dilute HF, and Ge slower than Si in H₂O₂.", "Water's own path also runs in such a bath, so a barrier above water's doesn't mean that this etchant slows the step."]}, {"quantity": "the path's highest free energy above the separate reactants at 25 °C, in kJ/mol", "methods_and_checks": ["Each cluster is a free molecule, whose name gives the bond that breaks after a dash, or as atoms 1 and 2 of its SMILES, and one step's rate isn't a film's etch rate. The functionals' values are def2-TZVPD single points by PySCF 2.15.1, in SMD water unless another continuum is named, on B3LYP-D4's structures, which a learned potential proposed, and with B3LYP-D4's vibrations. Any CCSD(T) is Psi4 1.11's DLPNO, with MP2's correction to the basis limit and ωB97M-V's solvation. The separate reactants are the cluster alone, and the etchant with its waters, each at 1 mol/L but for water, which is pure. Every method's barrier is along the path whose top is the lowest found by ωB97M-V, though it may start from a minimum beside that path, and every method's highest free energy is on that same path, which needn't be the lowest by the other methods. These calculations missed their check against measurements. ωB97M-V's barriers are 13 kJ/mol (17%) off on average for molecules in water, and order 49 of 53 clearly different pairs rightly, but its differences are about as far off as the measured ones are large. Against films' etch rates it's 27 kJ/mol (30%) off for Si, Ge and their compounds, and 44 (54%) too low for metals' oxides. It orders only 24 of 35 clear pairs of films rightly, and wrongly makes nitride faster than silica in dilute HF, and Ge slower than Si in H₂O₂.", "Water's own path also runs in such a bath, so a barrier above water's doesn't mean that this etchant slows the step."], "members": [{"member": "Si(NH₂)₃–NHSiH₃", "ωB97M-V": 35.8, "PBE0-D3(BJ)": 29.9, "r²SCAN-D4": 28.6, "LC-ωPBE-D3(BJ)": 28.3, "ωB97M-V in C-PCM": 55.9}, {"member": "Si(NH₂)₂(OH)–NHSiH₃", "ωB97M-V": 27.5, "PBE0-D3(BJ)": 23.0, "r²SCAN-D4": 19.3, "LC-ωPBE-D3(BJ)": 20.9, "ωB97M-V in C-PCM": 44.5}, {"member": "Si(OH)₃–NHSiH₃", "ωB97M-V": 55.3, "PBE0-D3(BJ)": 53.1, "r²SCAN-D4": 47.5, "LC-ωPBE-D3(BJ)": 53.7, "ωB97M-V in C-PCM": 55.5}], "agreement": {"margin": 4.0, "all methods": {"on_each_member's_sign": {"agree": 3, "disagree": 0}, "on_each_pair's_order": {"agree": 2, "disagree": 0, "too_close_to_tell": 1}}, "PBE0-D3(BJ) against ωB97M-V": {"on_each_member's_sign": {"agree": 3, "disagree": 0}, "on_each_pair's_order": {"agree": 3, "disagree": 0}, "mean_difference": -4.2, "mean_absolute_difference_as_percent_of_the_mean_size": 10.6, "mean_absolute_difference_in_changes_between_members_as_percent_of_their_mean_size": 13.3}, "r²SCAN-D4 against ωB97M-V": {"on_each_member's_sign": {"agree": 3, "disagree": 0}, "on_each_pair's_order": {"agree": 3, "disagree": 0}, "mean_difference": -7.73, "mean_absolute_difference_as_percent_of_the_mean_size": 19.6, "mean_absolute_difference_in_changes_between_members_as_percent_of_their_mean_size": 3.6}, "LC-ωPBE-D3(BJ) against ωB97M-V": {"on_each_member's_sign": {"agree": 3, "disagree": 0}, "on_each_pair's_order": {"agree": 3, "disagree": 0}, "mean_difference": -5.23, "mean_absolute_difference_as_percent_of_the_mean_size": 13.2, "mean_absolute_difference_in_changes_between_members_as_percent_of_their_mean_size": 21.2}, "ωB97M-V in C-PCM against ωB97M-V": {"on_each_member's_sign": {"agree": 3, "disagree": 0}, "on_each_pair's_order": {"agree": 2, "disagree": 0, "too_close_to_tell": 1}, "mean_difference": 12.4, "mean_absolute_difference_as_percent_of_the_mean_size": 31.5, "mean_absolute_difference_in_changes_between_members_as_percent_of_their_mean_size": 71.6}}}]}